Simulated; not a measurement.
{"series": "Adsorption of AlCl3 on NHx-ended nitrides", "what_changes": "the nitride", "about": "These values are gathered from the members' own records, and the series may have further members that aren't given here. A pair of members is compared in the methods that have both. The methods disagree on it if two put it in opposite orders, each by more than any stated margin, and it's otherwise too close to tell if one is within that margin. Signs are counted likewise. A percentage is null where the mean size is within the margin. Agreement between methods doesn't show that they're right.", "quantities": [{"quantity": "adsorption energy, in eV", "methods_and_checks": ["Plane-wave PAW DFT, with one adsorbate in a periodic slab's cell. A learned potential proposed the poses, r²SCAN+rVV10 relaxed the best, and the other functionals took its lowest structure, which they relaxed again on metals and left as it was elsewhere, so another form may be lower in them. Each value is for the lowest structure found in which the adsorbate stays whole, counted from the clean slab and the free adsorbate, and is negative for binding. A member that reacted in every start, or in effect in its lowest structure, is missing. Reactions weren't searched for and no barrier was calculated, so a member with no remark on a lower product may be only metastable too. Members can also differ in their cell, as each one's coverage shows, and unlike surfaces in their slab's thickness and in how fully they're ended."], "members": [{"member": "AlN(0001), with NH₂ on three in four of the top Al atoms and NH₃ on the rest", "note": "1.0 per nm²; Al bonded to the surface's N at 2.05 Å, hydrogen-bonded; counted from the monomer, though its vapour can be largely dimers; its class is unchecked against measurements", "r²SCAN+rVV10": -2.52, "rev-vdW-DF2": -2.22, "RPBE-D3": -2.19, "HSE06-D3": -2.76, "ωB97M-V": -2.52}, {"member": "β-Si₃N₄(0001) with 6.0 NH₂ and 6.0 NH per nm²", "note": "0.7 per nm²; Al bonded to the surface's N at 1.92 Å; counted from the monomer, though its vapour can be largely dimers; its class is unchecked against measurements", "r²SCAN+rVV10": -2.4, "rev-vdW-DF2": -2.18, "RPBE-D3": -2.24, "HSE06-D3": -2.56, "ωB97M-V": -2.38}, {"member": "TiN(111), with a full layer of NH in the places of the next N", "note": "1.1 per nm²; Al bonded to the surface's N at 1.86 Å, hydrogen-bonded, with 1 N–H bond of the slab opened; counted from the monomer, though its vapour can be largely dimers; its class is unchecked against measurements", "r²SCAN+rVV10": -2.37, "rev-vdW-DF2": -2.15, "vdW-DF2": -1.74}, {"member": "GaN(0001), with NH₂ on three in four of the top Ga atoms and NH₃ on the rest", "note": "1.0 per nm²; Al bonded to the surface's N at 1.96 Å, hydrogen-bonded; counted from the monomer, though its vapour can be largely dimers; its class is unchecked against measurements", "r²SCAN+rVV10": -1.91, "rev-vdW-DF2": -1.65, "RPBE-D3": -1.72, "HSE06-D3": -2.04, "ωB97M-V": -1.88}, {"member": "θ-TaN(0001), with a full layer of NH in the places of the next N", "note": "1.1 per nm²; Al bonded to the surface's N at 1.85 Å, hydrogen-bonded, with 1 N–H bond of the slab opened; counted from the monomer, though its vapour can be largely dimers; its class is unchecked against measurements", "r²SCAN+rVV10": -2.06, "rev-vdW-DF2": -1.8, "vdW-DF2": -1.43}], "agreement": {"margin": 0.05, "all methods": {"on_each_member's_sign": {"agree": 5, "disagree": 0}, "on_each_pair's_order": {"agree": 8, "disagree": 0, "too_close_to_tell": 2}}, "rev-vdW-DF2 against r²SCAN+rVV10": {"on_each_member's_sign": {"agree": 5, "disagree": 0}, "on_each_pair's_order": {"agree": 8, "disagree": 0, "too_close_to_tell": 2}, "mean_difference": 0.252, "mean_absolute_difference_as_percent_of_the_mean_size": 11.2, "mean_absolute_difference_in_changes_between_members_as_percent_of_their_mean_size": 12.8}, "RPBE-D3 against r²SCAN+rVV10": {"on_each_member's_sign": {"agree": 3, "disagree": 0}, "on_each_pair's_order": {"agree": 2, "disagree": 0, "too_close_to_tell": 1}, "mean_difference": 0.227, "mean_absolute_difference_as_percent_of_the_mean_size": 10.0, "mean_absolute_difference_in_changes_between_members_as_percent_of_their_mean_size": 27.9}, "HSE06-D3 against r²SCAN+rVV10": {"on_each_member's_sign": {"agree": 3, "disagree": 0}, "on_each_pair's_order": {"agree": 3, "disagree": 0}, "mean_difference": -0.177, "mean_absolute_difference_as_percent_of_the_mean_size": 7.8, "mean_absolute_difference_in_changes_between_members_as_percent_of_their_mean_size": 18.0}, "ωB97M-V against r²SCAN+rVV10": {"on_each_member's_sign": {"agree": 3, "disagree": 0}, "on_each_pair's_order": {"agree": 3, "disagree": 0}, "mean_difference": 0.0167, "mean_absolute_difference_as_percent_of_the_mean_size": 0.7, "mean_absolute_difference_in_changes_between_members_as_percent_of_their_mean_size": 4.9}, "vdW-DF2 against r²SCAN+rVV10": {"on_each_member's_sign": {"agree": 2, "disagree": 0}, "on_each_pair's_order": {"agree": 1, "disagree": 0}, "mean_difference": 0.63, "mean_absolute_difference_as_percent_of_the_mean_size": 28.4, "mean_absolute_difference_in_changes_between_members_as_percent_of_their_mean_size": 0.0}}}]}